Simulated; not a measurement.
{"property": "how strain changes a point defect's energies", "host": "bixbyite Sc2O3", "formula": "Sc2O3", "defect": "a vacancy of Sc", "symbol": "v_Sc", "method": "Plane-wave PAW DFT, in a supercell of 160 sites with one k-point away from Γ, Gaussian smearing of 0.01 eV and no symmetry, at 0 K and without vibrations, dispersion or spin–orbit coupling. Each charge starts from its own lowest site, structure and spin, which a search of many sites, rebonded shapes and random moves had found in r²SCAN and HSE06, without strain and with an older build. HSE06 relaxed the atoms to 0.005 eV/Å without strain, and to 0.01 at each strain of the series. DD-r²SCAN and r²SCAN each moved the atoms again, without strain. Each method has its own lattice and elastic constants, and its cutoff's middle is 510 eV in HSE06, 570 eV in DD-r²SCAN and 570 eV in r²SCAN. DD-r²SCAN is a dielectric-dependent global hybrid on r²SCAN, whose 23.5% of exact exchange is the inverse of r²SCAN's optical permittivity. Each relaxed cell was searched for lower electronic states, with an open shell's net spin held. A strained one starts from the unstrained structure and magnetic order, so another form may come lower under strain. Dipoles come from the stress less the perfect supercell's, averaged over the defect's own symmetry. Charged formation energies have Kumagai and Oba's correction, with r²SCAN's static permittivity and its slope in the strain. Their dipoles take the band edge's own slope, in place of the program's estimated offset.", "known_error": "Against measurements, and as a share of their mean size, HSE06 missed the volumes of 12 dopants in Si, Ge, GaAs and diamond by 20% on average, the pressure shifts of 16 levels in Si, Ge, GaAs and InP by 19%, and the traceless dipoles of 6 defects in Si and diamond by 26%, with every clear sign right. Most of those levels' shifts are largely the band's own. No other host was checked, and so no oxide or nitride.", "definitions": "Strain and stress are positive in tension. The conventional cell's a lies along x and its b in the plane of x and y, and tensors are listed as xx, yy, zz, yz, xz and xy. The elastic dipole is minus the formation energy's slope in the strain, with the atoms' chemical potentials fixed. The relaxation volume is that energy's slope in the pressure, where 1 Å³ is 6.24 meV/GPa. It's the crystal's change of volume at a fixed number of sites. An atom's listed neighbours are only its nearest, and may leave out bonds that are over about a tenth longer. So these volumes and the series leave out the new site that a vacancy's atom may take elsewhere, which its formation volume and enthalpy would include. A charged defect's values depend on where its electrons go, and have the Fermi level tied to the valence band's top unless they name the conduction band. Where a strain splits either edge, dipoles and slopes take its mean, while the series takes the highest valence state and the lowest conduction one. Under biaxial strain the crystal is a film on the named plane with a free face, and under uniaxial stress a bar along the named direction with free sides, both by linear elasticity. Slopes are for the printed orientation under each equivalent plane or direction. The series takes at each sign the one that lowers the energy most, as if the defect could turn. Each charge is oriented and turned by itself, so the difference of two charges' printed slopes needn't be a level's. The values hold only for the printed form and its copies under the host's symmetry. Any form on an unlike site or along an unlike bond wasn't strained, though it can lie close in energy and have slopes of the other sign.", "notes": ["By the search it can also take the charge +1 and +2, at which it wasn't strained.", "All the methods share a supercell and k-point that needn't have the host's symmetry. Where an unpaired electron has nearly equal orbitals to choose from, that can pick one or turn the dipole."], "host_crystal": {"space_group": "Ia-3", "a_b_c_Å": {"HSE06": [9.825, 9.825, 9.825], "DD-r²SCAN": [9.799, 9.799, 9.799], "r²SCAN": [9.834, 9.834, 9.834]}, "volume_per_atom_Å3": {"HSE06": 11.85, "DD-r²SCAN": 11.76, "r²SCAN": 11.89}, "bulk_modulus_GPa": {"HSE06": 182, "DD-r²SCAN": 192, "r²SCAN": 182}, "elastic_constants_in_HSE06_GPa": {"C11": 292, "C12": 128, "C44": 95}, "band_gap_eV": {"HSE06": 5.71, "DD-r²SCAN": 6.73, "r²SCAN": 4.44}, "gap_under_pressure_meV_per_GPa": {"HSE06": 8.1, "DD-r²SCAN": 8.1, "r²SCAN": 8.3}, "dipole_to_add_per_unit_charge_for_the_conduction_band_in_HSE06_eV": [1.5, 1.5, 1.5, 0.0, 0.0, 0.0]}, "states": [{"charge": 0, "net_spin_μB": 1, "structure_in_HSE06": {"point_group_within_0.04_Å": "2", "in_words": "A site of Sc, which in the perfect crystal has 6 neighbours at a mean 2.12 Å, is empty, with 2 O at 1.86 Å and 4 O at 2.29 to 2.41 Å from its middle. The host's other largest moves are O by 0.80 Å, O by 0.80 Å, O by 0.30 Å and O by 0.30 Å. The largest moments, in μB, are 0.46 on O and 0.46 on O.", "nearest_atoms_Å": ["O -1.74 0.48 -0.43", "O -1.74 -0.49 0.43", "O 1.16 -1.27 1.52", "O 1.16 1.26 -1.52", "O 0.86 -1.75 -1.42", "O 0.86 1.74 1.43"]}, "elastic_dipole_eV": {"HSE06": [7.5, 2.3, 4.3, 6.3, 0.0, 0.0], "DD-r²SCAN": [7.2, 1.8, 3.9, 6.7, 0.0, 0.0], "r²SCAN": [6.7, 1.5, 3.6, 6.6, 0.0, 0.0]}, "relaxation_volume_Å3": {"HSE06": 4.1, "DD-r²SCAN": 3.6, "r²SCAN": 3.5}, "slopes_of_the_formation_energy": {"meV_per_%_of_biaxial_strain": {"(0 0 1)": {"HSE06": -60, "DD-r²SCAN": -55, "r²SCAN": -50}, "(0 1 0)": {"HSE06": -99, "DD-r²SCAN": -95, "r²SCAN": -88}, "(1 0 0)": {"HSE06": 0, "DD-r²SCAN": 7, "r²SCAN": 9}}, "meV_per_%_of_strain_under_uniaxial_stress": {"[1 1 0], [1 -1 0]": {"HSE06": -23, "DD-r²SCAN": -21, "r²SCAN": -19}, "[1 0 -1], [1 0 1]": {"HSE06": -38, "DD-r²SCAN": -36, "r²SCAN": -34}, "[0 1 -1]": {"HSE06": 78, "DD-r²SCAN": 85, "r²SCAN": 84}, "[0 1 1]": {"HSE06": -78, "DD-r²SCAN": -80, "r²SCAN": -78}}}}, {"charge": -3, "net_spin_μB": 0, "structure_in_HSE06": {"point_group_within_0.1_Å": "-3", "in_words": "A site of Sc, which in the perfect crystal has 6 neighbours at a mean 2.12 Å, is empty, with 6 O at 2.40 Å from its middle.", "nearest_atoms_Å": ["O 1.41 1.58 -1.13", "O -1.42 -1.57 1.13", "O 1.57 -1.13 1.41", "O -1.58 1.13 -1.41", "O -1.13 1.42 1.58", "O 1.13 -1.41 -1.57"]}, "elastic_dipole_eV": {"HSE06": [12.0, 12.0, 12.0, 2.7, 2.7, 2.7], "DD-r²SCAN": [12.0, 12.0, 12.0, 3.0, 3.0, 3.0], "r²SCAN": [11.1, 11.1, 11.1, 2.7, 2.7, 2.7]}, "relaxation_volume_Å3": {"HSE06": 10.5, "DD-r²SCAN": 10.0, "r²SCAN": 9.7}, "relaxation_volume_with_the_Fermi_level_at_the_conduction_band_Å3": {"HSE06": 6.6, "DD-r²SCAN": 6.1, "r²SCAN": 5.8}, "slopes_of_the_formation_energy": {"meV_per_%_of_biaxial_strain": {"(0 0 1), (0 1 0), (1 0 0)": {"HSE06": -135, "DD-r²SCAN": -133, "r²SCAN": -122}}, "meV_per_%_of_strain_under_uniaxial_stress": {"[1 1 0], [1 0 1], [0 1 1]": {"HSE06": -85, "DD-r²SCAN": -88, "r²SCAN": -80}, "[1 -1 0], [1 0 -1], [0 1 -1]": {"HSE06": -18, "DD-r²SCAN": -15, "r²SCAN": -13}}}}], "levels": [{"transition": "(0/-3)", "notes": ["These charges' lowest forms are different centres, on unlike sites. So this level and its shifts hold only if the defect can move from one to the other."], "above_the_valence_band_eV": {"HSE06": 1.79, "DD-r²SCAN": 2.25, "r²SCAN": 0.96}, "growth_of_its_distance_from_the_valence_band_meV_per_GPa": {"HSE06": 13, "DD-r²SCAN": 13, "r²SCAN": 13}, "growth_of_its_distance_from_the_conduction_band_meV_per_GPa": {"HSE06": -5, "DD-r²SCAN": -5, "r²SCAN": -5}}], "agreement_of_the_methods": "Each of the defect's volumes and slopes has 3 methods. Of the 15 that aren't close to zero, they agree on every sign, and their range is a median 10% of the largest size. They agree on the order of the charges' volumes.", "series_in_HSE06": {"hydrostatic_pressure": {"volume_change_%": [-1.5, 0.0, 1.5], "pressure_GPa": [2.83, 0.0, -2.64], "band_gap_eV": [5.734, 5.712, 5.69], "charge_0": {"change_in_formation_energy_meV": [62, 0, -78], "mean_distance_from_an_empty_site_of_Sc_to_its_neighbours_Å": [2.16, 2.186, 2.211]}, "charge_-3": {"change_in_formation_energy_meV": [174, 0, -185], "mean_distance_from_an_empty_site_of_Sc_to_its_neighbours_Å": [2.372, 2.4, 2.427]}, "(0/-3)_between_different_centres_above_the_valence_band_eV": [1.823, 1.786, 1.751]}, "biaxial_strain_on_(0 0 1)_unless_another_is_named": {"strain_%": [-2.0, -1.0, 0.0, 1.0, 2.0], "stress_GPa": [-6.55, -3.17, 0.0, 2.97, 5.76], "volume_change_per_unit_strain": 1.13, "band_gap_eV": [5.673, 5.697, 5.712, 5.649, 5.582], "rise_of_the_valence_top_beyond_its_mean_slope_meV": [67, 31, 0, 46, 92], "charge_0": {"plane": ["(1 0 0)", "(1 0 0)", null, "(0 1 0)", "(0 1 0)"], "change_in_formation_energy_meV": [-55, -14, 0, -118, -270], "mean_distance_from_an_empty_site_of_Sc_to_its_neighbours_Å": [2.173, 2.179, 2.186, 2.212, 2.238]}, "charge_-3": {"change_in_formation_energy_meV": [2, 27, 0, -287, -605], "mean_distance_from_an_empty_site_of_Sc_to_its_neighbours_Å": [2.36, 2.379, 2.4, 2.421, 2.441]}, "(0/-3)_between_different_centres_above_the_valence_band_eV": [1.805, 1.8, 1.786, 1.73, 1.675]}, "uniaxial_stress_along_[1 1 0]_unless_another_is_named": {"strain_%": [-1.0, 0.0, 1.0], "stress_GPa": [-2.39, 0.0, 2.29], "volume_change_per_unit_strain": 0.43, "band_gap_eV": [5.704, 5.712, 5.688], "rise_of_the_valence_top_beyond_its_mean_slope_meV": [15, 0, 18], "charge_0": {"direction": ["[0 1 -1]", null, "[0 1 1]"], "change_in_formation_energy_meV": [-84, 0, -82], "mean_distance_from_an_empty_site_of_Sc_to_its_neighbours_Å": [2.185, 2.186, 2.189]}, "charge_-3": {"direction": ["[1 -1 0]", null, "[1 1 0]"], "change_in_formation_energy_meV": [-34, 0, -143], "mean_distance_from_an_empty_site_of_Sc_to_its_neighbours_Å": [2.393, 2.4, 2.408]}, "(0/-3)_between_different_centres_above_the_valence_band_eV": [1.803, 1.786, 1.766]}}, "run_times": ["HSE06 relaxation and search for lower states of the perfect supercell, in the DFT code (160 atoms): 33 s on one H200.", "HSE06 relaxation and search for lower states, in the DFT code, 2 runs (159 atoms): 34 s each on one H200.", "HSE06 relaxations and searches for lower states under strain of the perfect supercell, in the DFT code, 8 runs (160 atoms): 65 to 115 s each on one H200.", "HSE06 relaxations and searches for lower states under strain, in the DFT code, 2 runs (159 atoms): 184 to 201 s each on one H200.", "DD-r²SCAN relaxation and search for lower states of the perfect supercell, in the DFT code (160 atoms): 51 s on one H200.", "DD-r²SCAN relaxation and search for lower states, in the DFT code, 2 runs (159 atoms): 47 to 48 s each on one H200.", "r²SCAN relaxation and search for lower states of the perfect supercell, in the DFT code (160 atoms): 311 s on 8 vCPUs (AMD EPYC).", "r²SCAN relaxation and search for lower states, in the DFT code, 2 runs (159 atoms): 462 to 602 s each on 8 vCPUs (Intel Xeon)."]}